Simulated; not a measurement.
{"reaction": "Si(CH3)3(N(CH3)2) + CH3CH2OH → Si(CH3)3(OCH2CH3) + HN(CH3)2", "what": "Protolysis in the gas: the CH3CH2O of CH3CH2OH takes the place of N(CH3)2 on Si, and that leaves with its H.", "about": "One reaction of two uncharged molecules in the gas. The first is a precursor for atomic layer or chemical vapour deposition, a fragment of one or the product of its earlier exchanges, and the other a co-reactant, etchant, by-product or radical that it may meet. Such reactions run where doses overlap, and are only analogues of those on a surface. The reaction was listed by rule, so the same pair may react faster in another way, and its molecules may never have been made. Each is taken as a monomer, though some, such as BH3 and many of Al's, dimerise. Formulas show which atoms are joined, and no multiple bonds.", "method": {"program": "PySCF 2.15.1, in Gaussian basis sets with density fitting. Elements beyond Kr have scalar-relativistic core potentials, and lighter ones no relativity.", "search": "The learned potential OrbMol-v2 searched each molecule's shapes, conformers and spins. It sought the path from random guesses with the bonds half made, and by drawing the free molecules together, and followed each saddle down on both sides. Isomers of one complex are taken to interconvert freely.", "structures": "The lowest few forms of each molecule and the lowest path's saddles were relaxed in ωB97X-D3(BJ), in def2-TZVP with def2-SVP on C and H. So were that path's intermediates, and the reactants' complex and the deepest one where the potential binds them by over 34 kJ/mol, in one whole spin. That functional also gave the harmonic vibrations (by finite differences), the dipoles, the Mayer bond orders and the Hirshfeld charges, whose free atoms are spherical, spin-restricted Hartree–Fock ones.", "energies": "Single points on those structures in def2-TZVPD, with no counterpoise correction. ωB97M-V is the main method, and each molecule has the spin that is lowest in it. Open shells are unrestricted, and so is a singlet saddle, pair's complex or molecule with a partly filled d shell, where ωB97X-D3(BJ) finds that lower. Those states were tested for stability only in that functional, from which the others start. The d⁰ molecules of Cr, Ru and Os were tested too, unless a doubt says otherwise, but are taken as open shells only where all four functionals prefer that by 8 kJ/mol or more, since exact exchange favours it. Other singlet molecules are restricted and untested. r²SCAN has no exact exchange, and usually puts barriers too low. Spin–orbit coupling is left out, but for the levels of free O, OH and halogen atoms, which are from separate first-order PBE0 runs in our DFT code.", "CCSD(T)": "On restricted Hartree–Fock orbitals with a frozen core, in def2-TZVPP, plus MP2's change on going to def2-QZVPP. It isn't extrapolated to a complete basis. Transition metals' outer s and p shells, and the d shells of Ga to Br and In to I, are correlated in these valence bases with no counterpoise correction, which overbinds their saddles and complexes (by up to 26 kJ/mol, or 39%, in a few tests in MP2).", "thermal_terms": "Ideal gases at 1 bar, of rigid rotors with unscaled harmonic vibrations, each in one conformer. The entropy of modes under about 100 cm⁻¹ is damped by Grimme's formula. All the methods share these terms.", "rates": "Transition-state theory from the free reactants over each saddle, with Eckart's tunnelling. That is in series with their meeting, as hard spheres 5 Å across, and with the products' parting, by detailed balance with such a meeting (or for a single product, with its falling apart at kT/h). They're forward rates, in the limit of high pressure, with any complex in a steady state. An error of 10 kJ/mol changes one eightfold at 300 °C. The shared entropies' error can be tenfold too, and isn't in the spread."}, "known_errors": ["Against measurements on small molecules, ωB97M-V missed three of our five marks. Its reaction enthalpies are off by 7 kJ/mol on average (8%) in 27 cases with no transition metal, which passed, and by 20 (24%) in 14 with one, which missed. Its 16 rates of abstraction are off threefold on average, which passed. Its 12 other rates are off twentyfold, and their changes between like cases by 106%, which missed. The worst are its only two of transition metals: Ti(NMe2)4 with NH3 is ten million times too slow, for no known reason, and Fe(CO)4 with H2, which changes spin, 20,000 times too fast. Its 20 activation energies are off by 7 kJ/mol (42%), which missed. In that order CCSD(T), which lacks that Ti case, is off by 6%, 16%, elevenfold, eightfold and 21%. Four more cases have no calculated rate. Nearly all the rates are of silanes and germanes, and none is of Mo, W, Ru, Rh or Ir, nor of an exchange between centres, a silylation, an addition to an oxo or a transfer of O.", "In 47 random cases with a rate, most of them small, a separate search from other random starts gave one over ten times higher in 1 (2%), by 300,000 times, and over ten times lower in 2.", "DFT refines only the potential's lowest saddle for a stage, unless that fails. "], "molecules": {"Si(CH3)3(N(CH3)2)": {"spin": "singlet", "reacting_bonds": ["Si–N 1.74 Å, order 1.07"], "charges_e": ["Si +0.41"], "dipole_D": 0.31, "symmetry_number": 1}, "CH3CH2OH": {"spin": "singlet", "reacting_bonds": ["H–O 0.96 Å, order 0.98"], "dipole_D": 1.66, "symmetry_number": 1}, "Si(CH3)3(OCH2CH3)": {"spin": "singlet", "reacting_bonds": ["Si–O 1.66 Å, order 1.13"], "charges_e": ["Si +0.43"], "dipole_D": 1.04, "symmetry_number": 1}, "HN(CH3)2": {"spin": "singlet", "reacting_bonds": ["H–N 1.01 Å, order 0.98"], "dipole_D": 1.07, "symmetry_number": 1}}, "reaction_enthalpy_at_298_K_kJ_mol": {"ωB97M-V": -50.7, "PW6B95-D3(BJ)": -51.8, "PBE0-D3(BJ)": -47.9, "r²SCAN-D4": -53.4, "CCSD(T)": -50.5, "range": "5.5 kJ/mol, 11% of their mean size", "signs": "agree"}, "of_which_zero_point_kJ_mol": 2.2, "reaction_entropy_at_298_K_J_mol_K": 0.6, "ωB97M-V_reaction_free_energy_at_1_bar_kJ_mol": {"100 °C": -50.7, "200 °C": -50.3, "300 °C": -49.8, "400 °C": -49.1}, "paths": [{"whole_spin": "singlet", "tries": 176, "path": "The lowest found. A lower one may exist.", "stages": [{"saddle_between": "the reactants' complex and the products' complex, by descents on the potential, whose saddle is like this one", "imaginary_mode_cm-1": "309i", "enthalpy_over_the_free_reactants_at_298_K_kJ_mol": {"ωB97M-V": 72.2, "PW6B95-D3(BJ)": 75.3, "PBE0-D3(BJ)": 70.0, "r²SCAN-D4": 64.8, "range": "10.5 kJ/mol, 15% of their mean size", "signs": "agree"}, "of_which_zero_point_kJ_mol": 1.0, "entropy_at_298_K_J_mol_K": -190.5, "parting": ["Si–N 1.88 Å, order 0.77", "H–O 1.37 Å, order 0.33"], "forming": ["Si–O 2.27 Å, order 0.38", "H–N 1.13 Å, order 0.65"], "charge_on_the_first_reactants_atoms_e": 0.21, "structure_Å": "C 0.00 0.00 0.00; H 0.32 0.91 0.54; H 0.50 -0.02 -0.98; H 0.32 -0.88 0.58; N -1.46 0.00 -0.15; C -1.95 -1.18 -0.87; H -1.56 -2.10 -0.40; H -3.05 -1.20 -0.82; H -1.64 -1.16 -1.92; Si -2.21 1.62 -0.76; C -3.93 1.47 -1.47; H -4.22 2.47 -1.83; H -3.94 0.81 -2.35; H -4.67 1.13 -0.74; C -1.71 3.14 0.21; H -1.03 2.88 1.04; H -1.20 3.88 -0.43; H -2.59 3.61 0.67; C -1.16 1.80 -2.35; H -1.21 0.93 -3.01; H -1.56 2.66 -2.92; H -0.10 2.02 -2.15; C -4.86 2.25 2.19; H -5.19 2.75 3.12; H -5.63 1.52 1.89; H -4.80 3.01 1.39; C -3.51 1.56 2.37; H -2.77 2.31 2.71; H -3.60 0.82 3.20; O -3.10 0.91 1.20; H -2.04 0.14 0.81"}], "lowest_complexes_found": [{"what": "the reactants' complex", "enthalpy_over_the_free_reactants_at_298_K_kJ_mol": {"ωB97M-V": -29.1, "PW6B95-D3(BJ)": -25.8, "PBE0-D3(BJ)": -30.8, "r²SCAN-D4": -30.7, "range": "5.0 kJ/mol, 17% of their mean size", "signs": "agree"}, "entropy_at_298_K_J_mol_K": -160.1, "parting": ["Si–N 1.75 Å, order 0.96", "H–O 0.98 Å, order 0.95"], "forming": ["Si–O 3.75 Å, order 0.00", "H–N 1.92 Å, order 0.05"], "charge_on_the_first_reactants_atoms_e": 0.08}]}], "rates": {"°C": [100, 200, 300, 400], "log10_rate_constant_cm3_per_molecule_and_s": {"ωB97M-V": [-26.5, -24.3, -22.8, -21.7], "PW6B95-D3(BJ)": [-26.9, -24.6, -23.1, -21.9], "PBE0-D3(BJ)": [-26.2, -24.0, -22.6, -21.5], "r²SCAN-D4": [-25.5, -23.4, -22.1, -21.1], "range": [1.4, 1.2, 1.0, 0.8]}, "ωB97M-V_log10_chance_per_collision": [-17.1, -14.9, -13.4, -12.4], "ωB97M-V_limited_at_300_°C_by": "a saddle", "ωB97M-V_tunnelling_factor_at_the_highest_saddle": [1.1, 1.0, 1.0, 1.0]}, "run_times": ["search over shapes, conformers and spins, with the learned potential OrbMol-v2, 4 runs (9 to 22 atoms): 20 to 74 s each on 4 vCPUs (AMD EPYC, Intel Xeon).", "ωB97X-D3(BJ) relaxations and vibrations, and single points in four functionals, in PySCF, 2 runs (21 to 22 atoms): 603 to 660 s each on 8 vCPUs (AMD EPYC).", "ωB97X-D3(BJ) relaxations and vibrations, and single points in four functionals, in PySCF, 2 runs (9 to 10 atoms): 95 to 112 s each on 4 vCPUs (AMD EPYC, Intel Xeon).", "search for a reaction's path, with the learned potential OrbMol-v2, 2 runs (31 atoms): 1,476 to 1,951 s each on 16 vCPUs (AMD EPYC).", "ωB97X-D3(BJ) saddle search and vibrations, and single points in four functionals, in PySCF (31 atoms): 2,155 s on 16 vCPUs (AMD EPYC).", "ωB97X-D3(BJ) relaxation of a complex, its vibrations, and single points in four functionals, in PySCF (31 atoms): 2,363 s on 16 vCPUs (AMD EPYC).", "CCSD(T) in a triple-zeta basis, and MP2 in that and a quadruple-zeta one, in PySCF, 2 runs (21 to 22 atoms): 2,165 to 3,001 s each on 32 vCPUs (AMD EPYC, Intel Xeon).", "CCSD(T) in a triple-zeta basis, and MP2 in that and a quadruple-zeta one, in PySCF, 2 runs (9 to 10 atoms): 73 to 91 s each on 4 vCPUs (AMD EPYC, Intel Xeon)."]}